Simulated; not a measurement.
{"series": "Guests on sites of Ga at the antiphase boundary on (1 1 0) in zinc-blende GaAs", "what_changes": "the guest", "about": "These values are gathered from the members' own records, and the series may have further members that aren't given here. A pair of members is compared in the methods that have both. The methods disagree on it if two put it in opposite orders, each by more than any stated margin, and it's otherwise too close to tell if one is within that margin. Signs are counted likewise. A percentage is null where the mean size is within the margin. Agreement between methods doesn't show that they're right.", "quantities": [{"quantity": "the segregation energy on the site nearest the fault's middle, in eV", "methods_and_checks": ["Each energy is against a site far from the fault, and is negative where the fault binds the guest. r²SCAN relaxed a member in the DFT code, with plane waves and PAW, and any other functional is a single point on that structure, scaled to its own volume but for HSE06 and TASK. No segregation energy has been checked against a measurement."], "members": [{"member": "Fe on a site of Ga, neutral", "note": "In r²SCAN the DFT code warned of changed_orbitals. In HSE06 the DFT code warned of lower_energy_magnetic_state. The cell's moment differs by over 1.5 μB between sites, so their energies are of unlike magnetic states.", "r2SCAN": 0.121, "HSE06": 0.003, "PBEsol": -0.07}, {"member": "Sn on a site of Ga, at a charge of +1", "r2SCAN": -0.259, "HSE06": -0.277, "PBEsol": -0.232}], "agreement": {"margin": 0.01, "all methods": {"on_each_member's_sign": {"agree": 1, "disagree": 1}, "on_each_pair's_order": {"agree": 1, "disagree": 0}}, "HSE06 against r2SCAN": {"on_each_member's_sign": {"agree": 1, "disagree": 0, "too_close_to_tell": 1}, "on_each_pair's_order": {"agree": 1, "disagree": 0}, "mean_difference": -0.068, "mean_absolute_difference_as_percent_of_the_mean_size": 35.8, "mean_absolute_difference_in_changes_between_members_as_percent_of_their_mean_size": 26.3}, "PBEsol against r2SCAN": {"on_each_member's_sign": {"agree": 1, "disagree": 1}, "on_each_pair's_order": {"agree": 1, "disagree": 0}, "mean_difference": -0.082, "mean_absolute_difference_as_percent_of_the_mean_size": 57.4, "mean_absolute_difference_in_changes_between_members_as_percent_of_their_mean_size": 57.4}}}, {"quantity": "the segregation energy on the next site, 3.0 Å from the fault's middle, in eV", "methods_and_checks": ["Each energy is against a site far from the fault, and is negative where the fault binds the guest. r²SCAN relaxed a member in the DFT code, with plane waves and PAW, and any other functional is a single point on that structure, scaled to its own volume but for HSE06 and TASK. No segregation energy has been checked against a measurement."], "members": [{"member": "Fe on a site of Ga, neutral", "note": "In r²SCAN the DFT code warned of changed_orbitals. In HSE06 the DFT code warned of lower_energy_magnetic_state. The cell's moment differs by over 1.5 μB between sites, so their energies are of unlike magnetic states.", "r2SCAN": -0.072, "HSE06": -0.062, "PBEsol": -0.122}, {"member": "Sn on a site of Ga, at a charge of +1", "r2SCAN": -0.005, "HSE06": -0.001, "PBEsol": -0.004}], "agreement": {"margin": 0.01, "all methods": {"on_each_member's_sign": {"agree": 1, "disagree": 0, "too_close_to_tell": 1}, "on_each_pair's_order": {"agree": 1, "disagree": 0}}, "HSE06 against r2SCAN": {"on_each_member's_sign": {"agree": 1, "disagree": 0, "too_close_to_tell": 1}, "on_each_pair's_order": {"agree": 1, "disagree": 0}, "mean_difference": 0.007, "mean_absolute_difference_as_percent_of_the_mean_size": 18.2, "mean_absolute_difference_in_changes_between_members_as_percent_of_their_mean_size": 9.0}, "PBEsol against r2SCAN": {"on_each_member's_sign": {"agree": 1, "disagree": 0, "too_close_to_tell": 1}, "on_each_pair's_order": {"agree": 1, "disagree": 0}, "mean_difference": -0.0245, "mean_absolute_difference_as_percent_of_the_mean_size": 66.2, "mean_absolute_difference_in_changes_between_members_as_percent_of_their_mean_size": 76.1}}}]}